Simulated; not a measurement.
{"material": "P-3m1 MgAl₂C₂(10-11) on Pnma Sr₂Si(001)", "family": "junctions of semiconductors and insulators", "design": {"substrate": "Sr2Si", "film": "MgAl2C2", "fit": 1}, "method": "One abrupt interface between two stoichiometric slabs in vacuum, at 0 K, with the film strained to the substrate. Indices are on the axes of each space group's standard setting. Each crystal was relaxed beforehand in r²SCAN+rVV10 in VASP. The learned potential PET-MAD ranked its faces and endings, and with D3 chose the arrangement, and but for magnetic metals and some other magnets set the film's thinning and inner displacements and each slab's far face, which DFT holds as they are. r²SCAN+rVV10 in our DFT code (PAW, 480 eV, dipole correction) relaxed up to 6 Å on each side of the interface, and the same atoms of each slab alone, for up to three pairs of endings. The values are those of the pair with the highest work of separation less the cost of its two cuts, which is the potential's less what the bare slabs gain in DFT. Band edges are those of the unstrained bulk crystals in HSE06, plus any spin–orbit shift from r²SCAN in VASP, lined up by the atoms' potentials in each slab's middle, and followed to the interface along any field there.", "check_against_measurements": {"summary": "The valence offsets were compared with published measurements on 103 pairs, whatever face was measured, and the conduction offsets on 40, many of them derived from measured gaps. They were 0.91 and 0.93 eV off (root mean square). Half of the valence offsets were within 0.38 eV, but 19 missed by over 1 eV, and the worst by 3.9 eV. Sorted afterwards, those with a face that is said to be made neutral by a partly filled plane, or with a warning of a field, did no better than predicting no change, and those with a gap of over 6 eV were about 1.2 eV off. The work and the dipole are unchecked. About a fifth of the library was added after this comparison: most of its magnets, ordered alloys and semimetals, every crystal of over 24 atoms, and those with Pr, Nd or a noble gas.", "properties": {"valence offset": {"bar": "missed, with a mean error in a change of 0.92 eV, against a bar of 0.35 and 1.76 for predicting no change", "least_change_taken_as_resolved": "0.95 eV"}, "conduction offset": {"bar": "missed, with a mean error in a change of 0.70 eV, against a bar of 0.35 and 1.42 for predicting no change", "least_change_taken_as_resolved": "0.95 eV"}}}, "warnings": ["Nothing tests how far the two crystals would react in time, or whether this interface could be grown. Other faces, endings or oxygen contents can give very different values."], "substrate": {"formula": "Sr2Si", "space_group": "Pnma", "lattice_lengths_A": [8.091, 5.12, 9.56], "face": "(001)", "cells_in_the_ending": 1, "outer_planes_before_relaxing": "Sr, SrSi at 0.8 Å, SrSi at 2.5 Å", "on_the_relaxed_bare_face": "each element's outermost atom lies at a depth of 0.0 Å for Sr and 0.8 Å for Si", "hse06_gap_eV": 0.79, "r2scan_rvv10_gap_without_spin_orbit_coupling_eV": 0.59, "spin_orbit_coupling_included": true, "bare_ionisation_energy_eV": 2.72, "bare_electron_affinity_eV": 1.93}, "film": {"formula": "MgAl2C2", "space_group": "P-3m1", "lattice_lengths_A": [3.366, 3.366, 5.76], "face": "(10-11)", "cells_in_the_ending": 1, "outer_planes_before_relaxing": "Al, MgC at 0.7 Å, C at 1.0 Å, Al at 1.6 Å", "on_the_relaxed_bare_face": "each element's outermost atom lies at a depth of 0.0 Å for Al, 0.5 Å for C and 0.5 Å for Mg", "note": "The lattice lengths are the unstrained crystal's, and the bare levels the strained film's.", "hse06_gap_eV": 2.53, "r2scan_rvv10_gap_without_spin_orbit_coupling_eV": 2.13, "spin_orbit_coupling_included": false, "bare_ionisation_energy_eV": 3.85, "bare_electron_affinity_eV": 1.32}, "fit": "4 cells of MgAl₂C₂(10-11) on 2 of Sr₂Si(001), with [01-1-1] along [100], in 82.9 Å² and 200 atoms; the film is strained by −1.2% and −3.5% in the plane and +2.4% along its normal", "values": {"valence_offset_eV": -0.4, "conduction_offset_eV": 1.34, "work_of_separation_J_per_m2": 0.96, "shortest_distance_across_A": 2.68, "interface_dipole_eV": 0.72, "alignment": "straddling (type I), with the lower conduction edge in Sr₂Si and the higher valence edge in Sr₂Si"}, "standard_errors": {}, "definitions": {"valence_offset_eV": "The film's valence edge less the substrate's.", "conduction_offset_eV": "The film's conduction edge less the substrate's.", "work_of_separation_J_per_m2": "The energy to part the interface into two relaxed slabs, with the film still strained.", "shortest_distance_across_A": "The shortest distance between an atom of the substrate and one of the film.", "interface_dipole_eV": "How far joining raises the film's levels against the substrate's, from where a common vacuum level puts them."}, "search": ["the learned potential PET-MAD, with D3's dispersion, relaxed 32 placings, and has a work of separation of 1.01 J/m² for this one", "Sr₂Si ends, before relaxing and in one cell of its face, in Sr, SrSi at 0.8 Å, SrSi at 2.5 Å", "MgAl₂C₂ ends, before relaxing and in one cell of its face, in Al, MgC at 0.7 Å, C at 1.0 Å, Al at 1.6 Å"], "other_endings": [], "bonding": "shortest distance across 2.68 Å (Al–Si, the film's atom first); contacts within 1.17 times their covalent radii and 0.7 Å of both atoms' shortest: Al–Si 2.4 per nm² at 2.68–2.71 Å, C–Sr 4.8 per nm² at 2.69–3.09 Å, Al–Sr 8.4 per nm² at 2.98–3.53 Å, Mg–Sr 4.8 per nm² at 3.25–3.38 Å", "structure": {"cell_A": [[0.0, 8.091, 0.0], [-10.241, 0.0, 0.0], [0.0, 0.0, 56.0]], "symbols": "Sr Si Sr Sr Si Sr Sr Si Sr Sr Si Sr Sr Si Sr Sr Si Sr Sr Si Sr Sr Si Sr Sr Si Sr Sr Si Sr Sr Si Sr Sr Si Sr Sr Si Sr Sr Si Sr Sr Si Sr Sr Si Sr Sr Si Sr Sr Si Sr Sr Si Sr Sr Si Sr Al C Mg C Al Al C Mg C Al Al C Mg C Al Al C Mg C Al Al C Mg C Al Al C Mg C Al Al C Mg C Al Al C Mg C Al Al C Mg C Al Al C Mg C Al Al C Mg C Al Al C Mg C Al Al C Mg C Al Al C Mg C Al Al C Mg C Al Al C Mg C Al Al C Mg C Al Al C Mg C Al Al C Mg C Al Al C Mg C Al Al C Mg C Al Al C Mg C Al Al C Mg C Al Al C Mg C Al Al C Mg C Al Al C Mg C Al Al C Mg C Al Al C Mg C Al", "substrate_atoms": 60, "positions_from_the_learned_potential_A": [[-1.28, 3.73, 7.31], [-3.84, 2.08, 8.09], [-3.85, 7.06, 7.95], [-1.28, 1.16, 9.68], [-1.29, 6.07, 9.74], [-3.84, 4.01, 10.53], [-3.84, 8.0, 11.98], [-1.28, 2.05, 12.69], [-1.28, 5.27, 12.92], [-3.84, 2.82, 14.41], [-3.84, 6.04, 14.65], [-1.28, 0.15, 15.34], [-1.28, 4.2, 16.77], [-3.84, 1.99, 17.47], [-3.84, 6.86, 17.7], [-1.28, 1.23, 19.19], [-1.28, 6.1, 19.43], [-3.84, 3.89, 20.12], [-3.84, 7.94, 21.55], [-1.28, 2.05, 22.25], [-1.28, 5.27, 22.48], [-3.84, 2.82, 23.97], [-3.84, 6.04, 24.21], [-1.36, 0.16, 24.85], [-1.33, 3.95, 26.33], [-3.77, 1.89, 26.94], [-3.67, 6.9, 27.34], [-1.27, 1.16, 29.34], [-1.48, 5.51, 29.03], [-4.15, 3.81, 29.37], [-6.4, 3.73, 7.31], [-8.96, 2.08, 8.09], [-8.97, 7.06, 7.95], [-6.4, 1.16, 9.68], [-6.41, 6.07, 9.74], [-8.96, 4.01, 10.53], [-8.96, 8.0, 11.98], [-6.4, 2.05, 12.69], [-6.4, 5.27, 12.92], [-8.96, 2.82, 14.41], [-8.96, 6.04, 14.65], [-6.4, 0.15, 15.34], [-6.4, 4.2, 16.77], [-8.96, 1.99, 17.47], [-8.96, 6.86, 17.7], [-6.4, 1.23, 19.19], [-6.4, 6.1, 19.43], [-8.96, 3.89, 20.12], [-8.96, 7.94, 21.55], [-6.4, 2.05, 22.25], [-6.4, 5.27, 22.48], [-8.96, 2.82, 23.97], [-8.96, 6.04, 24.21], [-6.3, 0.1, 24.94], [-6.36, 4.37, 26.16], [-9.03, 2.04, 27.13], [-9.12, 7.04, 27.23], [-6.39, 1.24, 28.6], [-6.35, 6.27, 28.64], [-8.71, 4.35, 29.26], [-5.7, 0.02, 48.69], [-7.56, 0.29, 48.21], [-7.38, 5.85, 48.19], [-4.56, 1.48, 47.9], [-6.3, 1.9, 47.12], [-7.8, 8.02, 46.24], [-7.04, 6.35, 45.48], [-9.37, 5.94, 45.31], [-6.58, 1.5, 45.19], [-5.84, 7.88, 44.52], [-7.28, 6.01, 43.52], [-9.09, 6.34, 42.81], [-6.3, 1.88, 42.69], [-6.08, 7.54, 42.56], [-7.89, 7.88, 41.85], [-9.34, 5.99, 40.86], [-6.03, 2.27, 40.15], [-5.81, 7.93, 40.02], [-8.14, 7.52, 39.89], [-7.39, 5.83, 39.18], [-6.28, 1.92, 38.2], [-5.54, 0.23, 37.48], [-7.87, 7.91, 37.36], [-7.64, 5.48, 37.23], [-4.34, 1.77, 36.52], [-5.79, 7.97, 35.52], [-7.58, 0.24, 34.78], [-7.35, 5.88, 34.62], [-4.58, 1.43, 34.55], [-6.39, 1.73, 33.77], [-7.8, 7.91, 32.81], [-7.09, 6.19, 32.26], [-4.22, 1.72, 32.03], [-6.61, 1.29, 31.69], [-5.96, 7.43, 31.03], [-8.26, 2.04, 48.69], [-10.12, 2.31, 48.21], [-9.94, 7.88, 48.19], [-7.12, 3.5, 47.9], [-8.86, 3.92, 47.12], [-0.12, 1.96, 46.24], [-9.6, 0.28, 45.48], [-1.69, 7.97, 45.31], [-9.14, 3.52, 45.19], [-8.4, 1.81, 44.52], [-9.84, 8.03, 43.52], [-1.41, 0.27, 42.81], [-8.86, 3.91, 42.69], [-8.64, 1.47, 42.56], [-0.21, 1.81, 41.85], [-1.66, 8.01, 40.86], [-8.59, 4.3, 40.15], [-8.37, 1.86, 40.02], [-0.46, 1.45, 39.89], [-9.95, 7.86, 39.18], [-8.84, 3.94, 38.2], [-8.1, 2.25, 37.48], [-0.19, 1.84, 37.36], [-10.2, 7.5, 37.23], [-6.89, 3.8, 36.5], [-8.32, 1.93, 35.49], [-10.15, 2.25, 34.76], [-9.9, 7.97, 34.67], [-7.13, 3.42, 34.51], [-8.95, 3.78, 33.79], [-0.22, 1.97, 32.76], [-9.64, 0.26, 32.14], [-6.76, 3.96, 32.03], [-9.22, 3.46, 31.76], [-8.49, 1.67, 31.22], [-0.58, 4.07, 48.69], [-2.44, 4.34, 48.21], [-2.26, 1.81, 48.19], [-9.68, 5.53, 47.9], [-1.18, 5.94, 47.12], [-2.68, 3.98, 46.24], [-1.92, 2.31, 45.48], [-4.25, 1.9, 45.31], [-1.46, 5.54, 45.19], [-0.72, 3.84, 44.52], [-2.16, 1.96, 43.52], [-3.97, 2.29, 42.81], [-1.18, 5.93, 42.69], [-0.96, 3.5, 42.56], [-2.77, 3.83, 41.85], [-4.22, 1.94, 40.86], [-0.91, 6.32, 40.15], [-0.69, 3.89, 40.02], [-3.02, 3.48, 39.89], [-2.27, 1.79, 39.18], [-1.16, 5.97, 38.2], [-0.42, 4.28, 37.48], [-2.75, 3.87, 37.36], [-2.52, 1.43, 37.23], [-9.44, 5.82, 36.52], [-0.63, 3.91, 35.54], [-2.47, 4.23, 34.88], [-2.24, 1.85, 34.76], [-9.66, 5.46, 34.59], [-1.26, 5.79, 34.01], [-2.71, 3.94, 32.85], [-1.97, 2.29, 31.9], [-9.46, 6.0, 32.13], [-1.49, 5.5, 32.15], [-0.87, 3.95, 31.13], [-3.14, 6.09, 48.69], [-5.0, 6.36, 48.21], [-4.82, 3.83, 48.19], [-2.0, 7.55, 47.9], [-3.74, 7.97, 47.12], [-5.24, 6.0, 46.24], [-4.48, 4.33, 45.48], [-6.81, 3.92, 45.31], [-4.02, 7.56, 45.19], [-3.28, 5.86, 44.52], [-4.72, 3.98, 43.52], [-6.53, 4.32, 42.81], [-3.74, 7.95, 42.69], [-3.52, 5.52, 42.56], [-5.33, 5.85, 41.85], [-6.78, 3.96, 40.86], [-3.47, 0.25, 40.15], [-3.25, 5.91, 40.02], [-5.58, 5.5, 39.89], [-4.83, 3.81, 39.18], [-3.72, 7.99, 38.2], [-2.98, 6.3, 37.48], [-5.31, 5.89, 37.36], [-5.08, 3.46, 37.23], [-1.77, 7.83, 36.53], [-3.24, 5.93, 35.56], [-5.02, 6.28, 34.85], [-4.79, 3.82, 34.68], [-2.01, 7.53, 34.6], [-3.84, 7.81, 33.88], [-5.21, 5.91, 32.86], [-4.48, 4.26, 32.05], [-1.64, 7.86, 32.27], [-4.08, 7.48, 31.92], [-3.13, 5.93, 31.18]], "relaxed_positions_A": [[-1.28, 3.73, 7.31], [-3.84, 2.08, 8.09], [-3.85, 7.06, 7.95], [-1.28, 1.16, 9.68], [-1.29, 6.07, 9.74], [-3.84, 4.01, 10.53], [-3.84, 8.0, 11.98], [-1.28, 2.05, 12.69], [-1.28, 5.27, 12.92], [-3.84, 2.82, 14.41], [-3.84, 6.04, 14.65], [-1.28, 0.15, 15.34], [-1.28, 4.2, 16.77], [-3.84, 1.99, 17.47], [-3.84, 6.86, 17.7], [-1.28, 1.23, 19.19], [-1.28, 6.1, 19.43], [-3.84, 3.89, 20.12], [-3.84, 7.94, 21.55], [-1.28, 2.05, 22.25], [-1.28, 5.27, 22.48], [-3.84, 2.82, 23.97], [-3.84, 6.04, 24.21], [-1.37, 0.16, 24.83], [-1.33, 3.95, 26.3], [-3.77, 1.88, 26.92], [-3.63, 6.9, 27.35], [-1.19, 1.17, 29.39], [-1.41, 5.55, 29.05], [-4.1, 3.78, 29.39], [-6.4, 3.73, 7.31], [-8.96, 2.08, 8.09], [-8.97, 7.06, 7.95], [-6.4, 1.16, 9.68], [-6.41, 6.07, 9.74], [-8.96, 4.01, 10.53], [-8.96, 8.0, 11.98], [-6.4, 2.05, 12.69], [-6.4, 5.27, 12.92], [-8.96, 2.82, 14.41], [-8.96, 6.04, 14.65], [-6.4, 0.15, 15.34], [-6.4, 4.2, 16.77], [-8.96, 1.99, 17.47], [-8.96, 6.86, 17.7], [-6.4, 1.23, 19.19], [-6.4, 6.1, 19.43], [-8.96, 3.89, 20.12], [-8.96, 7.94, 21.55], [-6.4, 2.05, 22.25], [-6.4, 5.27, 22.48], [-8.96, 2.82, 23.97], [-8.96, 6.04, 24.21], [-6.31, 0.11, 24.97], [-6.35, 4.39, 26.17], [-9.02, 2.03, 27.09], [-9.15, 7.02, 27.23], [-6.41, 1.22, 28.61], [-6.32, 6.27, 28.64], [-8.67, 4.31, 29.28], [-5.71, 0.02, 48.71], [-7.58, 0.28, 48.24], [-7.4, 5.85, 48.21], [-4.57, 1.48, 47.93], [-6.32, 1.89, 47.14], [-7.81, 8.02, 46.26], [-7.05, 6.35, 45.51], [-9.38, 5.94, 45.33], [-6.59, 1.49, 45.22], [-5.86, 7.88, 44.55], [-7.29, 6.0, 43.55], [-9.1, 6.33, 42.84], [-6.31, 1.88, 42.71], [-6.09, 7.54, 42.58], [-7.9, 7.87, 41.87], [-9.35, 5.98, 40.88], [-6.04, 2.27, 40.17], [-5.82, 7.93, 40.04], [-8.15, 7.52, 39.92], [-7.4, 5.83, 39.21], [-6.29, 1.92, 38.22], [-5.55, 0.23, 37.51], [-7.88, 7.91, 37.38], [-7.65, 5.47, 37.25], [-4.35, 1.77, 36.54], [-5.8, 7.97, 35.55], [-7.58, 0.24, 34.79], [-7.36, 5.87, 34.62], [-4.59, 1.43, 34.57], [-6.39, 1.73, 33.79], [-7.81, 7.91, 32.83], [-7.1, 6.19, 32.28], [-4.22, 1.72, 32.03], [-6.61, 1.29, 31.69], [-5.96, 7.45, 31.06], [-8.27, 2.04, 48.71], [-10.14, 2.31, 48.24], [-9.96, 7.87, 48.21], [-7.13, 3.5, 47.93], [-8.88, 3.92, 47.14], [-0.13, 1.95, 46.26], [-9.61, 0.28, 45.51], [-1.7, 7.96, 45.33], [-9.15, 3.51, 45.22], [-8.42, 1.81, 44.55], [-9.85, 8.02, 43.55], [-1.42, 0.27, 42.84], [-8.87, 3.9, 42.71], [-8.65, 1.47, 42.58], [-0.22, 1.8, 41.87], [-1.67, 8.0, 40.88], [-8.6, 4.29, 40.17], [-8.38, 1.86, 40.04], [-0.47, 1.45, 39.92], [-9.96, 7.85, 39.21], [-8.85, 3.94, 38.22], [-8.11, 2.25, 37.51], [-0.2, 1.84, 37.38], [-10.21, 7.5, 37.25], [-6.9, 3.8, 36.52], [-8.34, 1.92, 35.51], [-10.16, 2.26, 34.77], [-9.91, 7.96, 34.68], [-7.14, 3.42, 34.53], [-8.96, 3.79, 33.81], [-0.24, 1.97, 32.77], [-9.65, 0.27, 32.15], [-6.74, 3.98, 32.04], [-9.23, 3.45, 31.77], [-8.49, 1.67, 31.27], [-0.59, 4.06, 48.71], [-2.46, 4.33, 48.24], [-2.28, 1.8, 48.21], [-9.69, 5.52, 47.93], [-1.19, 5.94, 47.14], [-2.69, 3.97, 46.26], [-1.93, 2.3, 45.51], [-4.26, 1.89, 45.33], [-1.47, 5.54, 45.22], [-0.74, 3.83, 44.55], [-2.17, 1.95, 43.55], [-3.98, 2.29, 42.84], [-1.19, 5.92, 42.71], [-0.97, 3.49, 42.58], [-2.78, 3.83, 41.87], [-4.23, 1.94, 40.88], [-0.92, 6.31, 40.17], [-0.7, 3.88, 40.04], [-3.03, 3.47, 39.92], [-2.28, 1.78, 39.21], [-1.17, 5.96, 38.22], [-0.43, 4.27, 37.51], [-2.76, 3.86, 37.38], [-2.53, 1.43, 37.25], [-9.45, 5.82, 36.54], [-0.64, 3.91, 35.56], [-2.49, 4.22, 34.9], [-2.25, 1.85, 34.8], [-9.68, 5.46, 34.61], [-1.27, 5.78, 34.02], [-2.72, 3.94, 32.86], [-1.98, 2.31, 31.89], [-9.46, 6.02, 32.09], [-1.5, 5.51, 32.16], [-0.87, 3.97, 31.15], [-3.15, 6.08, 48.71], [-5.02, 6.35, 48.24], [-4.84, 3.83, 48.21], [-2.01, 7.54, 47.93], [-3.75, 7.96, 47.14], [-5.25, 6.0, 46.26], [-4.49, 4.32, 45.51], [-6.82, 3.92, 45.33], [-4.03, 7.56, 45.22], [-3.3, 5.86, 44.55], [-4.73, 3.98, 43.55], [-6.54, 4.31, 42.84], [-3.75, 7.95, 42.71], [-3.53, 5.51, 42.58], [-5.34, 5.85, 41.87], [-6.79, 3.96, 40.88], [-3.48, 0.25, 40.17], [-3.26, 5.9, 40.04], [-5.59, 5.49, 39.92], [-4.84, 3.81, 39.21], [-3.73, 7.98, 38.22], [-2.99, 6.29, 37.51], [-5.32, 5.88, 37.38], [-5.09, 3.45, 37.25], [-1.78, 7.83, 36.55], [-3.25, 5.92, 35.58], [-5.03, 6.28, 34.87], [-4.8, 3.83, 34.7], [-2.02, 7.52, 34.61], [-3.85, 7.81, 33.91], [-5.22, 5.92, 32.89], [-4.48, 4.29, 32.05], [-1.65, 7.85, 32.28], [-4.1, 7.48, 31.95], [-3.16, 5.92, 31.23]], "largest_force_eV_per_A": 0.027}, "run_times": ["structure search with the learned potential PET-MAD and D3 (200 atoms): 400 s on 16 vCPUs (AMD EPYC).", "r²SCAN+rVV10 potentials and edges of a bulk crystal in our DFT code, 2 runs (5 to 12 atoms): 4 to 6 s each on 16 vCPUs (AMD EPYC).", "HSE06 band edges of a bulk crystal in our DFT code, 2 runs (5 to 12 atoms): 6 to 10 s each on 16 vCPUs (AMD EPYC).", "r²SCAN+rVV10 relaxation of a slab in our DFT code, 3 runs (60 to 200 atoms): 66 to 795 s each on 16 vCPUs (Intel Xeon).", "r²SCAN+rVV10 single point of a slab in our DFT code, 3 runs (60 to 200 atoms): 39 to 240 s each on 16 vCPUs (Intel Xeon)."]}